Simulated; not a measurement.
{"formula": "ScMg4Pt15", "space_group": "P4/mmm", "property": "orbital make-up of the electronic states", "method": {"name": "r²SCAN, with Löwdin's projections of the states", "program": "our DFT code", "known_error": "In our tests on 61 crystals, our DFT code and VASP agreed within 0.05 eV on a centre and 1 point on a share nine times in ten, but another choice of orbitals often changes a share by 10 to 60% of itself, and typically moves a centre by 0.1 eV, or by 0.3 for an early metal's d and 0.7 for a metal's p."}, "notes": ["Our DFT code projects the states on free atoms' orbitals, made orthogonal by Löwdin's method, and our own script averages over energy, so counts and shares are approximate.", "A shell's centre is the mean energy of the middle 80% of its filled states, over all its element's atoms, and its marks are the means around their 10% and 90% points. Its count includes its share of the bonds, so a formally empty shell has one too.", "Energies are from the Fermi level, and states are counted down to −12 eV, or −17 for Sc 3d. A shell may have gaps between its marks, so its centre is a mean and needn't be a level. Weight in a distant band can pull a mark far out, and the centre too.", "Densities of states are of both spins, and are converged to about 5%, except beside narrow peaks and in dips. Those at the Fermi level are averaged over about 0.1 eV, so beside a steep edge they take in its tail.", "The rest of the states lies in shells that aren't named, such as most elements' outer s, or in no orbital, as between the atoms. Most metals' empty p shells aren't projected on, so their neighbours' counts and shares take in part of that weight.", "The d shell of Sc is wide enough to take in part of the neighbours' states, so its weight in the filled states and at the Fermi level can be too high.", "These states are calculated without spin–orbit coupling, which would split Pt 5d."], "structure": {"cell": {"a": 3.939, "c": 19.68}, "sites": [["Sc", "1a", 0, 0, 0], ["Mg", "2g", 0, 0, 0.202], ["Mg", "2g", 0, 0, 0.4002], ["Pt", "1c", 0.5, 0.5, 0], ["Pt", "2e", 0, 0.5, 0.5], ["Pt", "2h", 0.5, 0.5, 0.2013], ["Pt", "2h", 0.5, 0.5, 0.4006], ["Pt", "4i", 0, 0.5, 0.1017], ["Pt", "4i", 0, 0.5, 0.3009]], "relaxed_in": "r²SCAN", "starting_structure": "a guess, made by putting other elements into another crystal's structure, and relaxing or resizing it with learned potentials"}, "values": {"filled_shells": {"Sc 3d": {"electrons_per_atom": 1.9, "centre_eV": -3.1, "lower_mark_eV": -5.9, "upper_mark_eV": -0.4}, "Pt 5d": {"electrons_per_atom": 9.0, "centre_eV": -3.33, "lower_mark_eV": -5.6, "upper_mark_eV": -1.1}}, "states_at_the_fermi_level_per_eV_per_atom": 0.87, "mean_states_per_eV_per_atom_in_ranges_from_the_fermi_level": {"−1.5 to 0 eV": 0.83, "−0.3 to 0 eV": 0.82, "0 to 0.3 eV": 0.77, "0 to 1.5 eV": 0.31}, "shares_at_the_fermi_level_percent": {"Pt 5d": 75, "Sc 3d": 2, "the rest": 23}, "states_at_the_fermi_level_per_eV_per_atom_of_its_element": {"Sc 3d": 0.34, "Pt 5d": 0.87}}, "ground_state": {"method": "r²SCAN", "program": "our DFT code", "energy_above_hull_meV_per_atom": 2, "magnetic_order": "none"}, "notes_on_the_results": {"notes": ["Within 1.5 eV of the Fermi level the density of states, per eV and atom and averaged over about 0.1 eV, is highest (1.60) at the lower end of that range. Within 1.5 eV of the Fermi level it is lowest (0.082) at +1.20 eV."]}, "run_times": {"this_property": ["Our DFT code, r²SCAN single point with density of states (20 atoms, 243 k-points, 1,156-point k-mesh for the density of states): 31 s on 16 vCPUs (AMD EPYC)."]}}